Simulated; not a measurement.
{"series": "Ideal strengths of MnP-type IrSi", "what_changes": "the load", "about": "These values are gathered from the members' own records, and the series may have further members that aren't given here. A pair of members is compared in the methods that have both. The methods disagree on it if two put it in opposite orders, each by more than any stated margin, and it's otherwise too close to tell if one is within that margin. Signs are counted likewise. A percentage is null where the mean size is within the margin. Agreement between methods doesn't show that they're right.", "quantities": [{"quantity": "the peak stress, in GPa", "methods_and_checks": [{"for": ["tension along [0 0 1]", "tension along [0 1 0]", "tension along [1 0 0]"], "about": "The ideal strength is the first peak of the true stress against the engineering strain, along a path that keeps the cell's periodicity and the symmetry that the load leaves. It is an upper bound for a crystal with no defects, and real ones usually fail far below it. Each functional followed its own path in VASP 6.6.1 (a patched build). On the cases calculated so far, the main method missed its check against published measurements, most of them taken from abstracts or at second hand: the limit in tension should be at least the strength of the best whiskers, nanowires and sheets, and was 2.4 times that at the median of 31 axes. But it was over 10% below in 5, mostly fcc metals along [1 1 0], whose measurements are themselves doubtful. Over all, the order was right in 84% of the pairs whose measurements differ by over 30%."}, {"for": ["shear on (0 0 1) along [0 1 0]", "shear on (1 0 0) along [0 1 0]", "shear on (1 0 1) along [0 1 0]"], "about": "The ideal strength is the first peak of the true stress against the engineering strain, along a path that keeps the cell's periodicity and the symmetry that the load leaves. It is an upper bound for a crystal with no defects, and real ones usually fail far below it. Each functional followed its own path in VASP 6.6.1 (a patched build). On the cases calculated so far, the main method missed its check against published measurements, most of them taken from abstracts or at second hand: a crystal's lowest limit in shear differed from the stress at an indenter's first pop-in by 38% (1.9 GPa) at the median of 22 crystals, and was the higher in 12, and the order was right in 83% of the pairs whose measurements differ by over 30%."}], "members": [{"member": "tension along [0 0 1]", "r2SCAN": 26.8, "PBEsol": 24.5, "RPBE": 23.3}, {"member": "tension along [0 1 0]", "note": "In r²SCAN the path becomes unstable at very roughly 15.3% strain and 12.4 GPa, which is 51% of its highest stress, by a long elastic wave that runs along about (0, -1, 0) in x, y and z and moves the atoms along (0, 0, -1), or else by a phonon at Γ, which is imaginary in the same test. The tests place it only between 12.0 and 15.4 GPa. Beyond that the crystal would leave this path. It may fail there, or turn into a less symmetric form that carries more, which wasn't followed.", "r2SCAN": 24.2, "PBEsol": 19.8, "RPBE": 20.3}, {"member": "tension along [1 0 0]", "r2SCAN": 18.1, "PBEsol": 12.7, "RPBE": 14.3}, {"member": "shear on (0 0 1) along [0 1 0]", "r2SCAN": 14.8, "PBEsol": 13.1, "RPBE": 12.6}, {"member": "shear on (1 0 0) along [0 1 0]", "r2SCAN": 8.49, "PBEsol": 11.2, "RPBE": 8.07}, {"member": "shear on (1 0 1) along [0 1 0]", "note": "In r²SCAN the path becomes unstable at about 16.8% strain and 11.2 GPa, which is 99% of its highest stress, by a long elastic wave that runs along about (-1, -0.1, 0.1) in x, y and z and moves the atoms along (-0.4, 0.5, -0.8). Beyond that the crystal would leave this path. It may fail there, or turn into a less symmetric form that carries more, which wasn't followed.", "r2SCAN": 11.3, "PBEsol": 11.9, "RPBE": 10.4}], "agreement": {"margin": 0.2, "all methods": {"on_each_member's_sign": {"agree": 6, "disagree": 0}, "on_each_pair's_order": {"agree": 14, "disagree": 1}}, "PBEsol against r2SCAN": {"on_each_member's_sign": {"agree": 6, "disagree": 0}, "on_each_pair's_order": {"agree": 14, "disagree": 1}, "mean_difference": -1.75, "mean_absolute_difference_as_percent_of_the_mean_size": 16.5, "mean_absolute_difference_in_changes_between_members_as_percent_of_their_mean_size": 42.0}, "RPBE against r2SCAN": {"on_each_member's_sign": {"agree": 6, "disagree": 0}, "on_each_pair's_order": {"agree": 15, "disagree": 0}, "mean_difference": -2.45, "mean_absolute_difference_as_percent_of_the_mean_size": 14.2, "mean_absolute_difference_in_changes_between_members_as_percent_of_their_mean_size": 20.5}}}, {"quantity": "the strain at the peak, in per cent", "methods_and_checks": [{"for": ["tension along [0 0 1]", "tension along [0 1 0]", "tension along [1 0 0]"], "about": "The ideal strength is the first peak of the true stress against the engineering strain, along a path that keeps the cell's periodicity and the symmetry that the load leaves. It is an upper bound for a crystal with no defects, and real ones usually fail far below it. Each functional followed its own path in VASP 6.6.1 (a patched build). On the cases calculated so far, the main method missed its check against published measurements, most of them taken from abstracts or at second hand: the limit in tension should be at least the strength of the best whiskers, nanowires and sheets, and was 2.4 times that at the median of 31 axes. But it was over 10% below in 5, mostly fcc metals along [1 1 0], whose measurements are themselves doubtful. Over all, the order was right in 84% of the pairs whose measurements differ by over 30%."}, {"for": ["shear on (0 0 1) along [0 1 0]", "shear on (1 0 0) along [0 1 0]", "shear on (1 0 1) along [0 1 0]"], "about": "The ideal strength is the first peak of the true stress against the engineering strain, along a path that keeps the cell's periodicity and the symmetry that the load leaves. It is an upper bound for a crystal with no defects, and real ones usually fail far below it. Each functional followed its own path in VASP 6.6.1 (a patched build). On the cases calculated so far, the main method missed its check against published measurements, most of them taken from abstracts or at second hand: a crystal's lowest limit in shear differed from the stress at an indenter's first pop-in by 38% (1.9 GPa) at the median of 22 crystals, and was the higher in 12, and the order was right in 83% of the pairs whose measurements differ by over 30%."}], "members": [{"member": "tension along [0 0 1]", "r2SCAN": 17.5, "PBEsol": 16.2, "RPBE": 16.2}, {"member": "tension along [0 1 0]", "note": "In r²SCAN the path becomes unstable at very roughly 15.3% strain and 12.4 GPa, which is 51% of its highest stress, by a long elastic wave that runs along about (0, -1, 0) in x, y and z and moves the atoms along (0, 0, -1), or else by a phonon at Γ, which is imaginary in the same test. The tests place it only between 12.0 and 15.4 GPa. Beyond that the crystal would leave this path. It may fail there, or turn into a less symmetric form that carries more, which wasn't followed.", "r2SCAN": 26.1, "PBEsol": 27.5, "RPBE": 25.8}, {"member": "tension along [1 0 0]", "r2SCAN": 5.6, "PBEsol": 4.6, "RPBE": 5.6}, {"member": "shear on (0 0 1) along [0 1 0]", "r2SCAN": 13.0, "PBEsol": 12.1, "RPBE": 12.2}, {"member": "shear on (1 0 0) along [0 1 0]", "r2SCAN": 14.0, "PBEsol": 21.0, "RPBE": 17.5}, {"member": "shear on (1 0 1) along [0 1 0]", "note": "In r²SCAN the path becomes unstable at about 16.8% strain and 11.2 GPa, which is 99% of its highest stress, by a long elastic wave that runs along about (-1, -0.1, 0.1) in x, y and z and moves the atoms along (-0.4, 0.5, -0.8). Beyond that the crystal would leave this path. It may fail there, or turn into a less symmetric form that carries more, which wasn't followed.", "r2SCAN": 17.5, "PBEsol": 15.8, "RPBE": 19.6}], "agreement": {"margin": 2.0, "all methods": {"on_each_member's_sign": {"agree": 6, "disagree": 0}, "on_each_pair's_order": {"agree": 11, "disagree": 2, "too_close_to_tell": 2}}, "PBEsol against r2SCAN": {"on_each_member's_sign": {"agree": 6, "disagree": 0}, "on_each_pair's_order": {"agree": 11, "disagree": 2, "too_close_to_tell": 2}, "mean_difference": 0.583, "mean_absolute_difference_as_percent_of_the_mean_size": 14.2, "mean_absolute_difference_in_changes_between_members_as_percent_of_their_mean_size": 43.3}, "RPBE against r2SCAN": {"on_each_member's_sign": {"agree": 6, "disagree": 0}, "on_each_pair's_order": {"agree": 12, "disagree": 0, "too_close_to_tell": 3}, "mean_difference": 0.533, "mean_absolute_difference_as_percent_of_the_mean_size": 8.5, "mean_absolute_difference_in_changes_between_members_as_percent_of_their_mean_size": 27.6}}}]}